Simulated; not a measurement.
{"formula": "La2U2S9", "space_group": "Pmma", "property": "Bader charges", "method": {"name": "r²SCAN, with Bader's analysis of the density", "program": "our DFT code", "known_error": "In our tests on over 100 crystals, our DFT code's and VASP's mean charges of an element differed by 0.01 e in the median, and by about 0.3 e at most, in perchlorates, where our DFT code's match a calculation with all the electrons."}, "notes": ["Sites are numbered by element in the order of the structure's list, and are given only where an element's atoms differ by 0.05 e or more.", "A Bader charge is not an oxidation state: in a salt it's usually smaller, and in an alloy it also counts how the atoms share the space.", "Our own script averages the atoms' charges, and gives any maximum of the density on a bond between two like atoms of a non-metal or metalloid to those atoms.", "Electrons between the atoms, as in an electride, count as an atom's unless the density has a maximum there.", "The values leave out spin–orbit coupling.", "The remaining notes are on the crystal's structure and ground state.", "A partly filled 5f shell has several states in r²SCAN, and a calculation can end in one that is up to 0.1 eV per atom above the lowest, with another gap and another ranking of the magnetic orders.", "The ground state's moments on uranium are the spins alone, without the orbital moments that spin–orbit coupling brings. The real moments on uranium, and their order, may be quite different, or they may vanish.", "r²SCAN puts the filled 5f levels of uranium too high and the empty ones too low, which can close a gap, and then makes its magnetic order unreliable.", "r²SCAN can give a metal moments that are too large, or that the real one lacks, and can choose the wrong order."], "values": {"mean_charges_e": {"La": 1.94, "U": 2.15, "S": -0.91}, "charges_of_unlike_sites_e": {"S1": -1.12, "S2": -0.8, "S3": -1.14, "S4": -0.8, "S5": -0.79}, "mean_basin_volumes_Å3": {"La": 20.1, "U": 17.9, "S": 22.6}}, "structure": {"cell": {"a": 10.345, "b": 5.297, "c": 10.21}, "sites": [["La", "2e", 0.25, 0, 0.0643], ["La", "2e", 0.25, 0, 0.5176], ["U", "4j", 0.0085, 0.5, 0.7516], ["S", "2f", 0.25, 0.5, 0.1855], ["S", "4g", 0, 0.2572, 0], ["S", "4i", 0.0535, 0, 0.3053], ["S", "4j", 0.1209, 0.5, 0.4988], ["S", "4k", 0.25, 0.2497, 0.7823]], "relaxed_in": "r²SCAN", "starting_structure": "a guess, made by putting other elements into another crystal's structure, and relaxing or resizing it with learned potentials"}, "ground_state": {"method": "r²SCAN", "program": "our DFT code", "energy_above_hull_meV_per_atom": 50, "magnetic_order": "ferromagnetic"}, "notes_on_the_results": {"notes": ["The remaining notes are on the crystal's structure and ground state.", "Spin–orbit coupling takes the ground state's density of states at the Fermi level from 0.23 to 0.29 per eV per atom."]}, "run_times": {"this_property": ["Our DFT code, r²SCAN single point with Bader charges (26 atoms, 192 k-points, spin-polarised): 7.4 min on 16 vCPUs (Intel Xeon)."]}}